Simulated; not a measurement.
{"series": "Single impacts of Ar at 35 eV on a free sheet of graphene, along the normal", "what_changes": "the aim", "about": "These values are gathered from the members' own records, and the series may have further members that aren't given here. A pair of members is compared in the methods that have both. The methods disagree on it if two put it in opposite orders, each by more than any stated margin, and it's otherwise too close to tell if one is within that margin. Signs are counted likewise. A percentage is null where the mean size is within the margin. Agreement between methods doesn't show that they're right.", "quantities": [{"quantity": "the share of its energy that the projectile takes away, in %", "methods_and_checks": ["Each value is from one trajectory of a neutral atom into a slab at rest, by Born–Oppenheimer dynamics in VASP in the functional that is named. In r²SCAN this method passed our check against measured scattering and trapping of noble gases on graphite, which doesn't test damage or sputtering. The periodic cells are small, which can change what leaves and the damage. Such cells were tested against much larger ones with Ar, on a learned potential. Where either cell lost an atom off its top, both lost as many in about 70%. The counts of broken bonds differed by 28% of their mean. Bonds are judged by distance."], "members": [{"member": "a point 0.1 Å from the highest C atom", "note": "In r²SCAN: The Ar is reflected, and keeps 1.70 eV (4.9% of its energy). Nothing else leaves within 206 fs. No bond is left broken or new. Its own record lists a doubt.", "r²SCAN": 4.9}, {"member": "a point 0.1 Å from the middle of the widest gap between the top atoms", "note": "In r²SCAN: The Ar is reflected, and keeps 1.51 eV (4.3% of its energy). Nothing else leaves within 169 fs. No bond is left broken or new.", "r²SCAN": 4.3}, {"member": "point 1 of an evenly scattered sequence", "note": "In r²SCAN: The Ar is reflected, and keeps 1.53 eV (4.4% of its energy). Nothing else leaves within 182 fs. No bond is left broken or new.", "r²SCAN": 4.4}]}, {"quantity": "the projectile's greatest depth beneath the host's highest atom, in Å", "methods_and_checks": ["Each value is from one trajectory of a neutral atom into a slab at rest, by Born–Oppenheimer dynamics in VASP in the functional that is named. In r²SCAN this method passed our check against measured scattering and trapping of noble gases on graphite, which doesn't test damage or sputtering."], "members": [{"member": "a point 0.1 Å from the highest C atom", "note": "Its own record lists a doubt.", "r²SCAN": -0.44}, {"member": "a point 0.1 Å from the middle of the widest gap between the top atoms", "r²SCAN": -0.54}, {"member": "point 1 of an evenly scattered sequence", "r²SCAN": -0.51}]}, {"quantity": "the greatest kinetic energy of any of the slab's atoms, in eV", "methods_and_checks": ["Each value is from one trajectory of a neutral atom into a slab at rest, by Born–Oppenheimer dynamics in VASP in the functional that is named. In r²SCAN this method passed our check against measured scattering and trapping of noble gases on graphite, which doesn't test damage or sputtering."], "members": [{"member": "a point 0.1 Å from the highest C atom", "note": "Its own record lists a doubt.", "r²SCAN": 7.7}, {"member": "a point 0.1 Å from the middle of the widest gap between the top atoms", "r²SCAN": 2.92}, {"member": "point 1 of an evenly scattered sequence", "r²SCAN": 3.63}]}, {"quantity": "the potential energy at the step with the greatest force on the projectile, in eV", "methods_and_checks": ["Single points in VASP on structures from one r²SCAN trajectory for each member, counted from the slab at rest and the projectile far away. All the methods share those structures, and what an impact leaves is partly chance, so their agreement doesn't make a jump between members a trend. No such energy has been checked against a measurement."], "members": [{"member": "a point 0.1 Å from the highest C atom", "note": "Its own record lists a doubt.", "r²SCAN": 17.6, "r²SCAN+rVV10": 17.44, "PBEsol": 16.53, "RPBE": 17.93}, {"member": "a point 0.1 Å from the middle of the widest gap between the top atoms", "r²SCAN": 18.95, "r²SCAN+rVV10": 18.79, "PBEsol": 17.6, "RPBE": 19.04}, {"member": "point 1 of an evenly scattered sequence", "r²SCAN": 17.83, "r²SCAN+rVV10": 17.67, "PBEsol": 16.56, "RPBE": 17.96}], "agreement": {"margin": 0.2, "all methods": {"on_each_member's_sign": {"agree": 3, "disagree": 0}, "on_each_pair's_order": {"agree": 2, "disagree": 0, "too_close_to_tell": 1}}, "r²SCAN+rVV10 against r²SCAN": {"on_each_member's_sign": {"agree": 3, "disagree": 0}, "on_each_pair's_order": {"agree": 3, "disagree": 0}, "mean_difference": -0.16, "mean_absolute_difference_as_percent_of_the_mean_size": 0.9, "mean_absolute_difference_in_changes_between_members_as_percent_of_their_mean_size": 0.0}, "PBEsol against r²SCAN": {"on_each_member's_sign": {"agree": 3, "disagree": 0}, "on_each_pair's_order": {"agree": 2, "disagree": 0, "too_close_to_tell": 1}, "mean_difference": -1.23, "mean_absolute_difference_as_percent_of_the_mean_size": 6.8, "mean_absolute_difference_in_changes_between_members_as_percent_of_their_mean_size": 20.7}, "RPBE against r²SCAN": {"on_each_member's_sign": {"agree": 3, "disagree": 0}, "on_each_pair's_order": {"agree": 2, "disagree": 0, "too_close_to_tell": 1}, "mean_difference": 0.183, "mean_absolute_difference_as_percent_of_the_mean_size": 1.0, "mean_absolute_difference_in_changes_between_members_as_percent_of_their_mean_size": 17.8}}}]}